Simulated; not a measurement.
{"reaction": "Rh(MeCp) + Cl2 → Rh(MeCp)Cl2", "what": "Oxidative addition in the gas: the metal inserts into the Cl–Cl bond of Cl2.", "abbreviations": {"MeCp": "methylcyclopentadienyl, C6H7"}, "about": "One reaction of two uncharged molecules in the gas. The first is a precursor for atomic layer or chemical vapour deposition, a fragment of one or the product of its earlier exchanges, and the other a co-reactant, etchant, by-product or radical that it may meet. Such reactions run where doses overlap, and are only analogues of those on a surface. The reaction was listed by rule, so the same pair may react faster in another way, and its molecules may never have been made. Each is taken as a monomer, though some, such as BH3 and many of Al's, dimerise. Formulas show which atoms are joined, and no multiple bonds.", "method": {"program": "PySCF 2.15.1, in Gaussian basis sets with density fitting. Elements beyond Kr have scalar-relativistic core potentials, and lighter ones no relativity.", "search": "The learned potential OrbMol-v2 searched each molecule's shapes, conformers and spins. It sought the path from random guesses with the bonds half made, and by drawing the free molecules together, and followed each saddle down on both sides. Isomers of one complex are taken to interconvert freely.", "structures": "The lowest few forms of each molecule and the lowest path's saddles were relaxed in ωB97X-D3(BJ), in def2-TZVP with def2-SVP on C and H. So were that path's intermediates, and the reactants' complex and the deepest one where the potential binds them by over 34 kJ/mol, in one whole spin. That functional also gave the harmonic vibrations (by finite differences), the dipoles, the Mayer bond orders and the Hirshfeld charges, whose free atoms are spherical, spin-restricted Hartree–Fock ones.", "energies": "Single points on those structures in def2-TZVPD, with no counterpoise correction. ωB97M-V is the main method, and each molecule has the spin that is lowest in it. Open shells are unrestricted, and so is a singlet saddle, pair's complex or molecule with a partly filled d shell, where ωB97X-D3(BJ) finds that lower. Those states were tested for stability only in that functional, from which the others start. The d⁰ molecules of Cr, Ru and Os were tested too, unless a doubt says otherwise, but are taken as open shells only where all four functionals prefer that by 8 kJ/mol or more, since exact exchange favours it. Other singlet molecules are restricted and untested. r²SCAN has no exact exchange, and usually puts barriers too low. Spin–orbit coupling is left out, but for the levels of free O, OH and halogen atoms, which are from separate first-order PBE0 runs in our DFT code.", "CCSD(T)": "On restricted Hartree–Fock orbitals with a frozen core, in def2-TZVPP, plus MP2's change on going to def2-QZVPP. It isn't extrapolated to a complete basis. Transition metals' outer s and p shells, and the d shells of Ga to Br and In to I, are correlated in these valence bases with no counterpoise correction, which overbinds their saddles and complexes (by up to 26 kJ/mol, or 39%, in a few tests in MP2).", "thermal_terms": "Ideal gases at 1 bar, of rigid rotors with unscaled harmonic vibrations, each in one conformer. The entropy of modes under about 100 cm⁻¹ is damped by Grimme's formula. All the methods share these terms.", "rates": "Transition-state theory from the free reactants over each saddle, with Eckart's tunnelling. That is in series with their meeting, as hard spheres 5 Å across, and with the products' parting, by detailed balance with such a meeting (or for a single product, with its falling apart at kT/h). They're forward rates, in the limit of high pressure, with any complex in a steady state. An error of 10 kJ/mol changes one eightfold at 300 °C. The shared entropies' error can be tenfold too, and isn't in the spread."}, "known_errors": ["Against measurements on small molecules, ωB97M-V missed three of our five marks. Its reaction enthalpies are off by 7 kJ/mol on average (8%) in 27 cases with no transition metal, which passed, and by 20 (24%) in 14 with one, which missed. Its 16 rates of abstraction are off threefold on average, which passed. Its 12 other rates are off twentyfold, and their changes between like cases by 106%, which missed. The worst are its only two of transition metals: Ti(NMe2)4 with NH3 is ten million times too slow, for no known reason, and Fe(CO)4 with H2, which changes spin, 20,000 times too fast. Its 20 activation energies are off by 7 kJ/mol (42%), which missed. In that order CCSD(T), which lacks that Ti case, is off by 6%, 16%, elevenfold, eightfold and 21%. Four more cases have no calculated rate. Nearly all the rates are of silanes and germanes, and none is of Mo, W, Ru, Rh or Ir, nor of an exchange between centres, a silylation, an addition to an oxo or a transfer of O.", "In 47 random cases with a rate, most of them small, a separate search from other random starts gave one over ten times higher in 1 (2%), by 300,000 times, and over ten times lower in 2.", "DFT refines only the potential's lowest saddle for a stage, unless that fails. "], "molecules": {"Rh(MeCp)": {"spin": "triplet", "other_spins_over_it_kJ_mol": {"singlet, as one determinant that mixes spins (⟨S²⟩ is 1.00 in ωB97M-V), so the pure spin's gap can be twice this": {"ωB97M-V": 26.9, "PW6B95-D3(BJ)": 24.5, "PBE0-D3(BJ)": 25.5, "r²SCAN-D4": 23.5}}, "charges_e": ["Rh +0.23"], "dipole_D": 1.52, "symmetry_number": 1}, "Cl2": {"spin": "singlet", "reacting_bonds": ["Cl–Cl 1.98 Å, order 1.10"], "charges_e": ["Cl -0.00"], "dipole_D": 0.0, "symmetry_number": 2}, "Rh(MeCp)Cl2": {"spin": "singlet", "reacting_bonds": ["Rh–Cl 2.26 Å, order 0.87"], "charges_e": ["Rh +0.39"], "dipole_D": 8.83, "symmetry_number": 1}}, "the_parted_bond_in_the_product": "Cl–Cl 3.28 Å, order 0.02", "reaction_enthalpy_at_298_K_kJ_mol": {"ωB97M-V": -429.3, "PW6B95-D3(BJ)": -442.3, "PBE0-D3(BJ)": -450.5, "r²SCAN-D4": -503.4, "CCSD(T)": -478.7, "range": "74.1 kJ/mol, 16% of their mean size", "signs": "agree"}, "of_which_zero_point_kJ_mol": 9.6, "reaction_entropy_at_298_K_J_mol_K": -163.1, "ωB97M-V_reaction_free_energy_at_1_bar_kJ_mol": {"100 °C": -367.8, "200 °C": -350.6, "300 °C": -333.3, "400 °C": -316.1}, "paths": [{"whole_spin": "singlet", "tries": 72, "path": "The lowest found. A lower one may exist.", "stages": [{"no_barrier": "On the potential the free reactants can fall together into the product with no barrier. ωB97X-D3(BJ) single points at 26 places on that approach, from +47 to -455 kJ/mol over those molecules in their lowest spins, show none over 4 kJ/mol, though one between two of them wouldn't show, and that functional and basis tend to bind more than ωB97M-V does."}]}, {"whole_spin": "triplet", "tries": 72, "path": "The lowest found, which DFT didn't confirm whole, so it has no rate. A lower one may exist.", "stages": [{"no_way_in": "The potential has a fall into the product, but in ωB97X-D3(BJ) that starts 82 kJ/mol above the free reactants in their lowest states, so it says nothing of their barrier."}]}], "rates": {"whole_spin": "singlet", "no_saddle": "The methods enter only by the reaction's free energy, so their agreement says nothing of the rate's error.", "°C": [100, 200, 300, 400], "log10_rate_constant_cm3_per_molecule_and_s": {"hard spheres": [-9.5, -9.5, -9.4, -9.4]}, "ωB97M-V_log10_chance_per_collision": [0.0, 0.0, 0.0, 0.0], "ωB97M-V_limited_at_300_°C_by": "the reactants' meeting, so this is only a ceiling, and the need to line up can make the real rate far lower"}, "doubts": ["A single product has to lose its energy in collisions, so at a reactor's low pressure the rate can be far lower, or the product may fall apart in another way.", "Some of these results are doubtful; see the notes after them."], "notes_on_the_results": {"doubts": ["The rate is the singlet path's, which the reactants in their lowest spins can reach only by a change of spin. That crossing wasn't calculated, and can make it far slower."]}, "run_times": ["search over shapes, conformers and spins, with the learned potential OrbMol-v2, 3 runs (2 to 16 atoms): 12 to 80 s each on 4 vCPUs (AMD EPYC).", "ωB97X-D3(BJ) relaxations and vibrations, and single points in four functionals, in PySCF, 2 runs (14 to 16 atoms): 1,414 to 2,182 s each on 8 vCPUs (AMD EPYC).", "ωB97X-D3(BJ) relaxations and vibrations, and single points in four functionals, in PySCF (2 atoms): 15 s on 4 vCPUs (Intel Xeon).", "search for a reaction's path, with the learned potential OrbMol-v2, 2 runs (16 atoms): 216 to 344 s each on 16 vCPUs (AMD EPYC).", "ωB97X-D3(BJ) single points along a path, in PySCF, 2 runs (16 atoms): 1,636 to 2,965 s each on 8 vCPUs (AMD EPYC, Intel Xeon).", "CCSD(T) in a triple-zeta basis, and MP2 in that and a quadruple-zeta one, in PySCF, 2 runs (14 to 16 atoms): 4,798 to 9,643 s each on 32 vCPUs (AMD EPYC).", "CCSD(T) in a triple-zeta basis, and MP2 in that and a quadruple-zeta one, in PySCF (2 atoms): 20 s on 4 vCPUs (AMD EPYC)."]}